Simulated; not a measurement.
{"series": "Substitutional Pd at the 1/2⟨111⟩ 71° mixed dislocation in bcc elements", "what_changes": "the host", "about": "These values are gathered from the members' own records, and the series may have further members that aren't given here. A pair of members is compared in the methods that have both. The methods disagree on it if two put it in opposite orders, each by more than any stated margin, and it's otherwise too close to tell if one is within that margin. Signs are counted likewise. A percentage is null where the mean size is within the margin. Agreement between methods doesn't show that they're right.", "quantities": [{"quantity": "the binding energy at the best place found, in eV (positive for attraction)", "methods_and_checks": ["Plane-wave PAW DFT, on periodic arrays of dislocations 1 to 4 nm apart. PBEsol relaxed the structures, or RPBE those of Fe, Co and Ni, and the other methods are single points. This kind of calculation narrowly missed its check against measurements. r²SCAN gave 9 of 13 bindings within a factor of 1.5 (median error 18%), while H in Al, N in Fe, O in Ta and Ag in Al were 36 to 70% too weak. Differences between like cases had 13 of 16 signs right, but a median error of 53%, where 50% was allowed. That covers only the hosts Al, Fe, Ni, Cu, Ag, Ta and W."], "members": [{"member": "Nb", "PBEsol": 0.13, "r²SCAN": 0.15, "RPBE": 0.15}, {"member": "Mo", "PBEsol": 0.82, "r²SCAN": 0.88, "RPBE": 0.85}, {"member": "Ta", "PBEsol": 0.32, "r²SCAN": 0.4, "RPBE": 0.36}, {"member": "W", "PBEsol": 1.12, "r²SCAN": 1.11, "RPBE": 0.99}], "agreement": {"margin": 0.03, "all methods": {"on_each_member's_sign": {"agree": 4, "disagree": 0}, "on_each_pair's_order": {"agree": 6, "disagree": 0}}, "r²SCAN against PBEsol": {"on_each_member's_sign": {"agree": 4, "disagree": 0}, "on_each_pair's_order": {"agree": 6, "disagree": 0}, "mean_difference": 0.0375, "mean_absolute_difference_as_percent_of_the_mean_size": 7.1, "mean_absolute_difference_in_changes_between_members_as_percent_of_their_mean_size": 8.9}, "RPBE against PBEsol": {"on_each_member's_sign": {"agree": 4, "disagree": 0}, "on_each_pair's_order": {"agree": 6, "disagree": 0}, "mean_difference": -0.01, "mean_absolute_difference_as_percent_of_the_mean_size": 9.2, "mean_absolute_difference_in_changes_between_members_as_percent_of_their_mean_size": 15.0}}}]}